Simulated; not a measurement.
{"series": "Single impacts of F on a monolayer of MoS₂, along the normal, aimed at a point 0.1 Å from the highest Mo atom", "what_changes": "the impact's energy", "about": "These values are gathered from the members' own records, and the series may have further members that aren't given here. A pair of members is compared in the methods that have both. The methods disagree on it if two put it in opposite orders, each by more than any stated margin, and it's otherwise too close to tell if one is within that margin. Signs are counted likewise. A percentage is null where the mean size is within the margin. Agreement between methods doesn't show that they're right.", "quantities": [{"quantity": "the share of its energy that the projectile takes away, in %", "methods_and_checks": ["Each value is from one trajectory of a neutral atom into a slab at rest, by Born–Oppenheimer dynamics in VASP in the functional that is named. It hasn't been checked against measurements. The periodic cells are small, which can change what leaves and the damage. Such cells were tested against much larger ones with Ar, on a learned potential. Where either cell lost an atom off its top, both lost as many in about 70%. The counts of broken bonds differed by 28% of their mean. Bonds are judged by distance."], "members": [{"member": "5 eV", "note": "In r²SCAN: The F stays, and once relaxed lies 1.8 Å above the host's top, bonded to 1 S (1.87 Å). Nothing leaves within 678 fs. Once relaxed, the slab's remaining atoms are within 0.1 Å of their places, and no bond between them is broken or new.", "r²SCAN": 0.0}, {"member": "25 eV", "note": "In r²SCAN: The F is reflected, and keeps 6.64 eV (26.6% of its energy). Nothing else leaves within 688 fs. No bond is left broken or new.", "r²SCAN": 26.6}]}, {"quantity": "the projectile's greatest depth beneath the host's highest atom, in Å", "methods_and_checks": ["Each value is from one trajectory of a neutral atom into a slab at rest, by Born–Oppenheimer dynamics in VASP in the functional that is named. It hasn't been checked against measurements."], "members": [{"member": "5 eV", "r²SCAN": -0.28}, {"member": "25 eV", "r²SCAN": 0.34}]}, {"quantity": "the greatest kinetic energy of any of the slab's atoms, in eV", "methods_and_checks": ["Each value is from one trajectory of a neutral atom into a slab at rest, by Born–Oppenheimer dynamics in VASP in the functional that is named. It hasn't been checked against measurements."], "members": [{"member": "5 eV", "r²SCAN": 2.15}, {"member": "25 eV", "r²SCAN": 8.87}]}, {"quantity": "the potential energy at the step with the greatest force on the projectile, in eV", "methods_and_checks": ["Single points in VASP on structures from one r²SCAN trajectory for each member, counted from the slab at rest and the projectile far away. All the methods share those structures, and what an impact leaves is partly chance, so their agreement doesn't make a jump between members a trend. No such energy has been checked against a measurement."], "members": [{"member": "5 eV", "r²SCAN": 2.95, "r²SCAN+rVV10": 2.88, "PBEsol": 2.36, "RPBE": 3.03}, {"member": "25 eV", "r²SCAN": 19.57, "r²SCAN+rVV10": 19.46, "PBEsol": 18.33, "RPBE": 20.02}], "agreement": {"margin": 0.2, "all methods": {"on_each_member's_sign": {"agree": 2, "disagree": 0}, "on_each_pair's_order": {"agree": 1, "disagree": 0}}, "r²SCAN+rVV10 against r²SCAN": {"on_each_member's_sign": {"agree": 2, "disagree": 0}, "on_each_pair's_order": {"agree": 1, "disagree": 0}, "mean_difference": -0.09, "mean_absolute_difference_as_percent_of_the_mean_size": 0.8, "mean_absolute_difference_in_changes_between_members_as_percent_of_their_mean_size": 0.2}, "PBEsol against r²SCAN": {"on_each_member's_sign": {"agree": 2, "disagree": 0}, "on_each_pair's_order": {"agree": 1, "disagree": 0}, "mean_difference": -0.915, "mean_absolute_difference_as_percent_of_the_mean_size": 8.1, "mean_absolute_difference_in_changes_between_members_as_percent_of_their_mean_size": 3.9}, "RPBE against r²SCAN": {"on_each_member's_sign": {"agree": 2, "disagree": 0}, "on_each_pair's_order": {"agree": 1, "disagree": 0}, "mean_difference": 0.265, "mean_absolute_difference_as_percent_of_the_mean_size": 2.4, "mean_absolute_difference_in_changes_between_members_as_percent_of_their_mean_size": 2.2}}}]}